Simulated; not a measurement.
{"film": "amorphous In–La oxide (In:La = 5:1)", "atoms_in_a_cell": {"In": 50, "La": 10, "O": 90}, "method": "Plane-wave PAW calculations in our DFT code, on periodic amorphous cells of 52 to 72 metal atoms, which a learned potential quenched and r²SCAN relaxed. The other methods are single points there, and the nuclei are at rest. DD-PBE0 has 1/ε∞ of exact exchange, and HISS is a double range-separated hybrid. DD-RSH-CAM has Thomas and Fermi's range here, counting any filled outer d shells, which isn't fitted to ε(q) as the published method's is. In the gaps that share is 0.245 and that range 1.25 Å⁻¹, while for ε∞ DD-PBE0's share is 1.11 over r²SCAN's ε∞ of the cell. The structures are from the one k-point (¼, ¼, ¼), and the levels and masses from a 2×2×2 mesh that includes Γ. Permittivities are by perturbation theory, with the field on a shifted 2×2×2 mesh in r²SCAN, and at that one k-point in DD-PBE0, which lowered a hybrid's ε∞ by 1% in a cell of InGaZnO₄. The middle of the smooth cutoff is at 540 eV, or 510 in the hybrids and 570 in TASK, and the ageing's trials were at 330.", "film's_making": "The film is modelled by 6 cubic and periodic cells of 150 atoms, with no surface and no hydrogen of their own. They're fully oxidised (In at +3, La at +3), so no cation dopes them, and they have no carriers. A learned potential cooled each from a melt, at 30 K/ps from 1,900 to 700 K, at no pressure. Its cations began mixed at random, and cells so small can't show whether they would separate. r²SCAN relaxed the cells to zero pressure, though a cube keeps a shear stress, mostly of 1 to 2 GPa, and aged them: it put a vacancy (neutral, and +2) or a proton at each O, or a hydride beside each metal atom, relaxed, undid that and relaxed again, and kept forms that were over 0.04 eV lower with no O–O or metal–metal bond. A wider search can still find lower ones. A sputtered or ALD film isn't made so, and its structure may differ.", "definitions": "The gap is from the highest filled level to the lowest empty one. The former is a localised tail state, so it isn't a Tauc gap. An edge's zero is the electrostatic potential within 0.5 Å of the O nuclei, less the free atom's, as a mean. It depends on the PAW datasets, so only changes between films in one method mean anything. Those aren't band offsets, since the zero moves with O's neighbours, as a core level does. The mass is the mean of three at the conduction band's minimum, with no carriers. The ions' part is harmonic and at fixed strain, and one soft mode can raise it greatly, so a film's is its cells' median. A metal atom is bonded to each O within 2.65 Å for In and 3.2 Å for La. The number of atoms that a state is spread over is the inverse of the sum of their shares' squares. Bragg strength is the mean of the three largest |⟨exp(ik·r)⟩|², and crystal-like atoms are counted by Steinhardt's q₆, each for the more ordered of the cations and the anions. A cell that passed 0.35 or 25% was dropped.", "known_errors": "The following tests are of the same methods in amorphous In–Ga–Zn oxides, and not in this film. In one cell of InGaZnO₄, Γ alone gave gaps within 0.05 eV (1.1%) of this mesh's in r²SCAN, TASK, HSE06, PBE0, DD-RSH-CAM and G₀W₀, and finer meshes raised r²SCAN's ε∞ by 0.4%. G₀W₀'s gap there, at Γ, was 21% wider from HSE06 than from r²SCAN. Before any ageing, eight cells of InGaZnO₄ that were three times as large had mean gaps at Γ 11 ± 4% narrower in r²SCAN and 7 ± 2% in HSE06 than eight of 168 atoms (with standard errors). So the gap isn't converged in size, probably since a larger cell holds a deeper tail state. In r²SCAN those cells were 1.3 ± 0.8% denser, and their mean bonds 0.1 to 0.2% longer. For ten cells drawn at random across the films, r²SCAN in VASP (at 600 eV, with its own PAW datasets) gave gaps at Γ 1.2 to 2.7% narrower than our DFT code's, and pressures of 0.8 to 1.1 GPa, which our DFT code's stiffnesses turn into 0.8 to 1.2% more volume. With harder datasets, at 750 eV and Γ alone, one of them had −0.6 GPa.", "lab_check": "Measured amorphous oxides with Sn, Si or Mg were compared with the nearest of our films, or with a mean of two. Films with W, Al, Hf or any other added cation weren't checked, nor were any masses, edges or permittivities. Four densities, of In–Si and In–Sn oxides, were 7.2% off in r²SCAN (root mean square), and their changes by 60% of the measured ones, which misses our bars of 5 and 50%. In–Si's three were 5 to 9% too high and In–Sn's 4% too low, but they were measured in different ways. With no bar set, ours were 16 and 21% denser than an ALD Sn–Zn oxide and SnO₂ from solution. The peaks of nine In–O, Sn–O and Zn–O bond lengths were 0.8% off (root mean square), within our bar of 2%. Against six measured gaps of oxides with Sn or Mg, HSE06's were 17 to 45% too narrow (31% on average), which misses our bar of 15%, r²SCAN's 63% and TASK's 36%, while DD-RSH-CAM's were on average 18% too wide. HISS's and DD-PBE0's were 12 and 15% off, either way (root mean squares). No method gave the changes from film to film better than guessing none, though the papers' ways of reading a gap differ by about as much as their films do. A measured gap is an extrapolated onset, which leaves out the tail states that set these.", "cell": 4, "structure_in_r²SCAN": {"cube's_side_Å": 12.8158, "positions_Å": ["In 2.245 6.890 11.973", "In 3.435 1.736 1.268", "In 11.572 5.722 1.736", "In 12.415 6.866 5.041", "In 7.218 0.744 0.990", "In 3.681 4.175 11.800", "In 6.551 5.872 12.551", "In 1.564 7.081 8.874", "In 3.450 2.346 8.348", "In 3.756 12.392 6.082", "In 6.595 7.215 2.825", "In 10.082 8.354 3.420", "In 12.369 3.850 8.924", "In 11.757 6.841 10.977", "In 4.518 12.205 9.175", "In 11.077 12.058 3.849", "In 10.485 6.502 7.946", "In 1.033 11.900 4.835", "In 3.446 10.756 0.007", "In 4.792 9.371 7.520", "In 12.724 9.856 11.958", "In 3.460 2.807 4.697", "In 6.928 0.961 7.287", "In 6.540 2.405 10.583", "In 7.597 7.359 6.102", "In 0.259 2.465 3.518", "In 0.070 1.516 6.783", "In 4.413 9.610 3.977", "In 3.808 6.536 5.301", "In 8.396 7.007 10.019", "In 6.099 3.409 2.140", "In 6.653 4.280 5.625", "In 7.864 9.825 8.182", "In 4.087 7.848 1.189", "In 8.768 5.168 3.077", "In 9.060 3.381 8.110", "In 5.611 0.208 3.681", "In 8.923 1.645 4.684", "In 6.484 10.068 1.370", "In 9.934 12.360 7.652", "In 9.671 11.333 1.135", "In 10.742 4.225 5.458", "In 9.464 8.043 0.409", "In 1.749 9.006 6.037", "In 10.302 9.848 10.037", "In 2.336 0.499 11.317", "In 11.026 9.589 6.196", "In 1.713 4.447 6.459", "In 10.206 2.264 1.933", "In 0.431 12.437 1.038", "La 2.519 5.072 2.186", "La 1.018 11.314 8.476", "La 5.446 8.686 10.845", "La 9.470 4.036 11.702", "La 0.822 9.054 2.597", "La 4.761 5.637 8.652", "La 7.795 10.840 4.872", "La 10.949 0.551 11.072", "La 7.354 11.840 10.965", "La 0.170 3.130 12.633", "O 1.264 2.672 5.350", "O 2.807 4.896 4.552", "O 12.255 10.762 10.174", "O 8.717 7.301 2.267", "O 1.526 7.532 4.540", "O 1.562 8.958 8.098", "O 1.297 10.365 0.545", "O 5.430 3.449 4.151", "O 2.351 10.329 4.366", "O 11.505 11.511 0.174", "O 8.469 3.673 4.615", "O 2.631 2.356 12.160", "O 3.702 0.758 4.377", "O 11.413 7.816 1.673", "O 12.421 0.621 4.810", "O 5.631 10.688 12.359", "O 8.653 6.502 12.092", "O 0.716 7.956 11.014", "O 12.550 5.916 9.111", "O 9.600 5.128 9.488", "O 12.594 5.075 5.990", "O 5.654 6.059 6.409", "O 1.818 4.902 12.600", "O 1.732 0.034 6.589", "O 3.884 8.582 5.779", "O 6.989 3.217 7.418", "O 8.400 9.832 0.454", "O 8.823 12.719 12.697", "O 2.819 5.926 10.126", "O 4.489 7.898 8.875", "O 10.580 2.226 12.735", "O 9.661 0.491 3.006", "O 6.951 11.905 2.367", "O 9.104 8.721 5.266", "O 9.945 4.400 1.580", "O 10.760 5.989 3.910", "O 8.366 7.556 7.974", "O 10.917 8.800 11.905", "O 6.231 0.900 12.009", "O 3.517 11.006 7.639", "O 9.407 5.145 6.749", "O 7.130 0.624 5.050", "O 10.151 11.519 5.618", "O 4.303 3.705 1.064", "O 4.774 0.835 7.361", "O 4.174 9.894 1.885", "O 5.353 1.353 1.984", "O 9.504 11.927 9.872", "O 3.469 8.690 12.119", "O 6.337 0.591 9.390", "O 9.074 1.431 6.874", "O 8.623 2.434 9.972", "O 4.380 6.088 12.589", "O 12.484 1.496 1.769", "O 0.242 4.380 2.236", "O 7.012 3.910 11.992", "O 3.218 11.470 10.825", "O 11.706 7.708 6.816", "O 10.442 7.719 9.653", "O 5.223 11.309 4.928", "O 6.518 9.247 3.412", "O 2.653 12.690 0.691", "O 9.822 10.475 3.005", "O 2.327 2.652 2.772", "O 10.936 2.772 3.990", "O 8.118 9.285 10.238", "O 11.908 8.840 4.295", "O 11.609 5.376 12.389", "O 6.178 7.910 0.765", "O 4.458 7.210 3.263", "O 6.898 5.308 1.844", "O 7.968 2.383 2.020", "O 11.245 3.048 7.338", "O 7.833 11.763 7.271", "O 0.365 0.616 11.888", "O 10.024 10.137 7.956", "O 0.200 10.510 6.275", "O 1.289 3.025 8.097", "O 11.778 2.925 10.600", "O 7.429 6.135 4.458", "O 5.849 10.488 9.194", "O 3.762 3.594 6.770", "O 4.606 3.395 9.978", "O 2.742 0.675 9.280", "O 6.385 6.500 10.422", "O 0.083 11.437 2.939", "O 11.948 0.141 8.116", "O 2.018 7.339 1.361", "O 2.598 6.219 7.185", "O 6.650 9.232 6.530"], "greatest_shear_stress_from_being_held_cubic_GPa": 2.0}, "network_in_r²SCAN": {"percent_of_atoms_by_their_number_of_bonds": {"In": {"4": 4, "5": 42, "6": 54}, "La": {"7": 60, "8": 20, "9": 20}, "O": {"3": 16, "4": 79, "5": 6}}, "bonds'_quartiles_Å": {"In–O": [2.103, 2.168, 2.235], "La–O": [2.446, 2.531, 2.68]}, "percent_of_linked_polyhedra_that_share": {"a corner": 60, "an edge": 37, "a face": 3}, "radius_of_a_cell's_widest_void_to_the_nuclei_Å": 2.4, "Bragg_strength": 0.27, "percent_of_crystal-like_atoms": 2, "mean_Bader_charges_e": {"In": 1.91, "La": 2.19, "O": -1.3}}, "edge_states_in_HSE06": {"highest_filled": {"atoms_that_it_is_spread_over": 12, "percent_on": {"In": 5, "La": 1, "O": 93}}, "lowest_empty": {"atoms_that_it_is_spread_over": 136, "percent_on": {"In": 40, "La": 3, "O": 57}}}, "warnings_on_these_values": ["DD-PBE0's ε∞: coarse_field_mesh"], "values": {"gap, in eV": {"r²SCAN": 1.71, "TASK": 2.59, "HSE06": 2.6, "HISS": 3.45, "DD-PBE0": 3.26, "DD-RSH-CAM": 3.94}, "valence edge against a reference at the O atoms, in eV": {"r²SCAN": -10.7, "TASK": -11.25, "HSE06": -11.37, "HISS": -12.39, "DD-PBE0": -11.74, "DD-RSH-CAM": -12.47}, "conduction edge against a reference at the O atoms, in eV": {"r²SCAN": -8.98, "TASK": -8.66, "HSE06": -8.76, "HISS": -8.94, "DD-PBE0": -8.49, "DD-RSH-CAM": -8.53}, "electron's effective mass, in m₀": {"r²SCAN": 0.266, "TASK": 0.315, "HSE06": 0.276}, "optical permittivity ε∞": {"r²SCAN": 4.44, "DD-PBE0": 4.05}, "ions' part of the static permittivity": {"r²SCAN": 12.1}, "density, in g/cm³": {"r²SCAN": 6.76}, "mean In–O bond, in Å": {"r²SCAN": 2.18}, "mean La–O bond, in Å": {"r²SCAN": 2.585}, "mean number of bonds of In": {"r²SCAN": 5.5}, "mean number of bonds of La": {"r²SCAN": 7.6}, "mean number of bonds of O": {"r²SCAN": 3.9}}, "ageing_in_r²SCAN": {"trials": 330, "distinct_lower_forms_found,_summed_over_their_rounds": 0, "lower_forms_taken": 0, "each_cell's_fall_in_energy_eV": [0.0], "like_trials_afterwards_at_random_sites": 24, "falls_of_over_0.04_eV_in_those": []}, "note_on_the_runs": "A run of the ageing, or of its test, holds up to about 50 relaxations, of which only the longest gives the steps and atoms below. A figure in a warning there is one run's.", "run_times": ["anneals by molecular dynamics, and relaxations with a learned potential, and not DFT, 3 runs (150 atoms): 43 to 339 s each on one shared H100.", "r²SCAN relaxation of the atoms and the volume, in our DFT code (150 atoms): 63 s on 16 vCPUs (AMD EPYC).", "rough r²SCAN relaxations that age the cell, in our DFT code, 110 runs (149 to 151 atoms): 206 to 1,158 s each on 8 vCPUs (AMD EPYC, Intel Xeon).", "permittivities by perturbation theory, in r²SCAN and then DD-PBE0, in our DFT code (150 atoms): 72 s on one H100.", "single points in r²SCAN, TASK, HSE06, HISS, DD-PBE0, DD-RSH-CAM, with the search for lower states, in our DFT code (150 atoms): 11,387 s on 32 vCPUs (Intel Xeon).", "effective masses by perturbation theory, in r²SCAN, TASK and HSE06, in our DFT code (150 atoms): 324 s on 32 vCPUs (Intel Xeon).", "r²SCAN relaxations that test the cell's ageing, in our DFT code (150 atoms): 1,263 s on 16 vCPUs (AMD EPYC)."]}